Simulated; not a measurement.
{"formula": "Ca(PF6)F", "space_group": "P-1", "property": "pair of antisites", "of": {"defect": "F and P on each other's sites", "charge": 0}, "method": {"name": "r²SCAN supercell, relaxed in a fixed cell", "program": "dft", "known_error": "It wasn't checked against measurement; in our tests larger cells changed it by up to 0.52 eV, and may change it by more where the two atoms aren't neighbours or leave their sites."}, "notes": ["Only the neutral defect was calculated, though in a crystal with a gap a charged one may cost less.", "An element's sites are numbered in the order in which the structure lists them.", "The remaining notes are on the crystal's structure and ground state.", "The gap of a halide in r²SCAN is typically 25 to 35% too narrow, by our tests."], "values": {"energy_to_exchange_two_nearby_atoms_eV": null}, "structure": {"cell": {"a": 4.449, "b": 7.227, "c": 6.987, "alpha": 75.19, "beta": 85.89, "gamma": 77.79}, "sites": [["Ca", "2i", 0.2188, 0.161, 0.3294], ["P", "2i", 0.3238, 0.3138, 0.8095], ["F", "2i", 0.0755, 0.1964, 0.9332], ["F", "2i", 0.0863, 0.5197, 0.8053], ["F", "2i", 0.1819, 0.3076, 0.6035], ["F", "2i", 0.267, 0.9003, 0.5957], ["F", "2i", 0.4296, 0.5692, 0.3066], ["F", "2i", 0.4404, 0.8918, 0.1903], ["F", "2i", 0.458, 0.3138, 0.0201]], "relaxed_in": "r²SCAN", "starting_structure": "a guess, made by putting other elements into another crystal's structure, and relaxing or resizing it with learned potentials"}, "ground_state": {"method": "r²SCAN", "program": "dft", "energy_above_hull_meV_per_atom": 0, "magnetic_order": "none"}, "notes_on_the_results": {"notes": ["Its energy isn't settled. A pair that lies 0.39 eV above the cheapest fails a check. Of the 21 atoms over 5.2 Å away, it moves 1 by more than the 0.5 Å that is allowed. The largest such move is Ca's 0.62 Å, so the supercell may be too small for it, or the crystal unstable. In a supercell of 90 atoms that repeats every 10.2 Å, the calculation gave 11.38 eV for the exchange of F5–P (3.38 Å). A lone swap's energy in this crystal may be very different, so nothing here counts as a value. A learned potential (PET-OMat) gave DFT its first guess. F2–P (1.63 Å), F3–P (1.63 Å), F4–P (4.08 Å), F5–P (1.58 Å), F6–P (1.63 Å), F1–P (1.60 Å), F7–P (1.63 Å), F4–P (3.73 Å), F3–P (3.89 Å) and F2–P (3.98 Å) don't count, since on relaxing one of the two atoms goes back to its own site. But the exchange of F7–P (1.63 Å) then leaves another defect, with an atom of F 1.3 Å from the nearest F site. That takes only about 3.3 eV, on the relaxation's k-points and with no further check, so the crystal may disorder more easily than its swap suggests."]}, "run_times": {"this_property": ["The learned potential PET-OMat, relaxations of a supercell with an antisite pair, 2 runs (90 atoms): 6.4 min (12 defect positions) and 6.9 min (9 defect positions) on 16 vCPUs (AMD EPYC).", "r²SCAN relaxation in a fixed cell, 19 runs (90 atoms, 8 k-points): from 39 s (10 steps) to 5.2 min (57 steps) on 16 vCPUs (AMD EPYC), summing to 43 min.", "r²SCAN single point, 37 runs: from 6 s (18 atoms, 90 k-points) to 57 s (90 atoms, 8 k-points, spin-polarised) on 16 vCPUs (AMD EPYC), summing to 26 min.", "r²SCAN single point (18 atoms, 40 k-points): 11 s on 4 vCPUs (AMD EPYC).", "Together these used 22 vCPU-hours.", "Its runs, timed or not, include those on the perfect crystal."]}}